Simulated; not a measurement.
{"material": "amorphous Si₁₅Se₈₅", "family": "chalcogenide glasses", "design": {"Ge": 0, "As": 0, "Sb": 0, "Si": 15, "Ga": 0, "chalcogens": {"Se": 100}}, "nominal_atomic_percent": {"Si": 15, "Se": 85.0}, "method": "One small cell of this glass, which a learned potential quenched from the melt. r²SCAN-D3 in the DFT code relaxed the atoms without spin, in a cell whose volume the potential had set, and HSE06 was run on the result. A gap lies between a cell's highest filled and lowest empty levels at Γ. The gap without tail states leaves about four orbitals per hundred atoms out of each band. The formation energy is from the elements' crystals, with no correction. The quench is many orders of magnitude faster than any real melt's, and the glass has no hydrogen or pores, so a deposited film may be denser or lighter. This composition may crystallise or unmix when it is really melted. In tests r²SCAN-D3 lowered the potential's resting cells by 20 to 75 meV/atom, so the potential's structures are approximate.", "check_against_measurements": "None of these values has been checked against measurements.", "atoms_in_the_cell": {"Se": 68, "Si": 12}, "shows_crystalline_order": false, "formation_energy_ev_per_atom": -0.128, "r2scan_gap_ev": 0.982, "r2scan_gap_without_tail_states_ev": 1.803, "hse06_gap_ev": 1.518, "hse06_gap_without_tail_states_ev": 2.418, "relaxation": {"converged": true, "steps": 30, "energy_change_ev": -4.663, "largest_force_left_ev_per_angstrom": 0.049}, "structure_from_the_learned_potential": {"cubic_cell_side_angstrom": 13.752, "positions_angstrom": {"Se": [[13.335, 3.219, 9.526], [1.393, 11.143, 1.248], [7.85, 5.822, 0.275], [2.923, 5.055, 9.541], [1.452, 10.743, 10.149], [2.22, 7.028, 12.394], [7.225, 9.599, 10.579], [7.381, 6.853, 8.762], [10.583, 8.771, 9.172], [6.044, 10.673, 3.587], [10.005, 5.608, 11.14], [12.224, 12.201, 7.73], [1.269, 12.422, 11.81], [6.508, 10.865, 12.452], [4.319, 2.769, 12.533], [4.422, 6.598, 12.925], [6.688, 9.847, 7.068], [3.608, 2.915, 8.83], [4.219, 6.04, 1.474], [3.861, 4.842, 4.518], [12.69, 12.828, 4.262], [4.206, 10.43, 12.589], [9.405, 12.138, 3.086], [8.879, 0.582, 2.489], [9.389, 12.855, 12.219], [10.427, 2.812, 13.746], [12.6, 3.275, 12.957], [11.605, 1.995, 6.385], [12.788, 10.913, 1.352], [2.487, 11.532, 4.797], [8.397, 12.636, 8.546], [10.849, 5.756, 7.443], [13.206, 8.646, 6.399], [1.177, 0.953, 6.888], [5.271, 2.388, 10.413], [1.097, 5.782, 0.492], [4.637, 6.394, 6.249], [8.484, 3.272, 8.778], [2.061, 2.119, 12.407], [8.286, 3.989, 10.994], [5.621, 13.36, 5.831], [11.354, 8.609, 4.898], [9.397, 9.014, 1.64], [0.444, 4.477, 2.785], [4.138, 8.548, 9.25], [10.713, 5.614, 2.769], [5.63, 3.299, 4.648], [2.176, 3.106, 3.043], [12.748, 5.624, 13.199], [7.049, 4.77, 7.654], [12.295, 7.308, 3.212], [0.002, 6.986, 9.64], [2.032, 0.548, 10.649], [3.985, 13.593, 2.354], [12.684, 9.003, 13.709], [8.06, 0.106, 10.577], [0.629, 4.704, 6.5], [6.28, 3.142, 2.392], [2.348, 8.885, 7.724], [0.408, 0.547, 3.092], [10.399, 8.662, 13.288], [3.26, 8.183, 5.656], [9.129, 12.106, 5.46], [4.777, 12.268, 9.343], [10.984, 1.409, 1.777], [11.143, 11.804, 11.075], [7.272, 6.62, 3.662], [11.98, 13.501, 9.691]], "Si": [[4.538, 12.286, 4.132], [12.897, 0.104, 6.303], [0.761, 5.016, 8.766], [6.916, 11.508, 5.52], [9.632, 6.692, 9.137], [3.719, 10.51, 10.349], [6.379, 5.397, 1.956], [1.976, 12.655, 2.884], [12.16, 7.517, 8.088], [13.559, 2.725, 7.309], [6.717, 11.135, 8.942], [8.88, 6.818, 2.055]]}}, "structure_relaxed_by_dft": {"cubic_cell_side_angstrom": 13.752, "positions_angstrom": {"Se": [[13.408, 3.431, 9.342], [0.75, 10.725, 1.78], [8.183, 6.196, 0.535], [3.055, 5.179, 9.469], [1.46, 10.515, 10.725], [2.198, 6.257, 13.017], [7.524, 9.575, 10.6], [7.49, 6.431, 8.169], [10.603, 8.849, 9.025], [5.821, 10.386, 3.678], [9.953, 5.818, 10.869], [11.97, 12.582, 7.664], [1.803, 12.305, 12.185], [6.561, 10.356, 12.581], [3.951, 2.318, 12.742], [3.95, 5.297, 0.339], [6.753, 9.937, 7.203], [3.598, 2.894, 8.996], [4.687, 6.987, 1.974], [3.624, 4.022, 4.892], [12.535, 12.81, 4.264], [4.428, 9.356, 12.566], [8.88, 12.621, 2.913], [8.493, 1.157, 3.133], [9.96, 12.363, 11.936], [9.948, 2.639, 0.249], [12.01, 2.703, 12.986], [11.633, 2.285, 6.155], [12.612, 11.717, 0.709], [2.308, 11.634, 4.872], [8.173, 12.901, 8.781], [11.05, 5.937, 7.136], [13.39, 8.972, 6.41], [1.125, 1.128, 6.636], [5.15, 2.466, 10.612], [0.25, 5.731, 0.711], [4.828, 5.744, 6.057], [8.455, 2.913, 9.16], [1.742, 2.077, 11.993], [8.075, 4.347, 10.882], [5.601, 13.308, 5.585], [11.828, 9.174, 4.644], [9.438, 9.19, 2.278], [1.243, 4.217, 2.46], [4.105, 8.248, 9.341], [11.286, 5.881, 2.977], [5.45, 2.89, 4.067], [2.175, 2.279, 1.794], [12.516, 4.998, 12.726], [7.918, 4.366, 7.217], [12.691, 7.799, 2.985], [0.07, 7.182, 9.545], [1.731, 0.301, 10.543], [3.783, 13.067, 2.046], [12.078, 9.759, 13.277], [8.349, 13.709, 11.019], [0.75, 4.95, 6.416], [6.204, 3.613, 1.917], [2.683, 8.395, 7.435], [0.304, 0.593, 2.826], [9.797, 9.448, 13.73], [4.05, 7.875, 5.594], [9.088, 11.799, 5.114], [4.731, 12.054, 9.775], [10.394, 2.384, 2.598], [12.089, 13.389, 11.268], [7.769, 6.443, 4.057], [11.507, 0.553, 9.256]], "Si": [[4.377, 12.126, 4.042], [12.797, 0.278, 6.11], [0.907, 5.215, 8.7], [6.863, 11.408, 5.443], [9.692, 6.758, 8.781], [3.712, 10.152, 10.53], [6.627, 5.847, 2.186], [1.674, 12.532, 2.862], [12.256, 7.702, 7.922], [13.592, 2.948, 7.116], [6.733, 11.173, 9.127], [9.296, 6.901, 2.403]]}}, "run_times": ["a learned potential's quench at 0.5 K/ps in LAMMPS, 4 melts to a run, 4 runs (400 atoms): 3,991 to 6,416 s each on 4 vCPUs (AMD EPYC).", "a learned potential's quench of 6 small cells in LAMMPS (80 atoms): 275 s on 4 vCPUs (AMD EPYC).", "r²SCAN-D3 relaxation, 6 runs (80 atoms): 206 to 676 s each on 16 vCPUs (AMD EPYC, Intel Xeon).", "r²SCAN-D3 single point, 6 runs (80 atoms): 11 to 29 s each on 16 vCPUs (AMD EPYC, Intel Xeon).", "HSE06 single point, 6 runs (80 atoms): 35 to 55 s each on 16 vCPUs (AMD EPYC, Intel Xeon)."]}